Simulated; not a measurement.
{"material": "Cmcm ZrSi₂(001) on I4₁/amd HfSiO₄(110)", "family": "metals on semiconductors and insulators", "design": {"substrate": "HfSiO4", "film": "ZrSi2", "fit": 1}, "method": "One abrupt interface between two stoichiometric slabs in vacuum, at 0 K, with the film strained to the substrate. Each crystal was relaxed beforehand in r²SCAN+rVV10 in VASP. The learned potential PET-MAD ranked its faces and endings, and with D3 chose the arrangement, and but for a ferromagnet set the film's thinning and inner displacements and each slab's far face, which DFT holds as they are. r²SCAN+rVV10 in our DFT code (PAW, 480 eV, dipole correction) relaxed up to 6 Å on each side of the interface, and the same atoms of each slab alone, for up to three pairs of endings. The values are those of the pair with the highest work of separation less what its two cuts cost in the potential. Band edges are those of the unstrained bulk crystals in HSE06, plus any spin–orbit shift from r²SCAN in VASP, lined up by the atoms' potentials in each slab's middle, and followed to the interface along any field there.", "check_against_measurements": {"summary": "The barriers were compared with published measurements on 249 pairs, whatever face was measured and with a pair's two barriers related by its measured gap, and were 0.45 eV off for electrons and 0.53 for holes (root mean square), with the largest misses on wide gaps. Their differences between two substrates under one metal beat predicting none, though for electrons only narrowly without the gaps of over 5 eV, but those between two metals on one substrate didn't: they were 0.44 eV off against 0.38, though 70% of those measured at 0.2 eV or more had the right sign. The works were compared with those of 62 pairs, mostly from liquid drops on ceramics or glass and then raised by 28% (the median by which the solid metals' calculated surface energies exceed their liquids' measured surface tensions), and were 0.76 J/m² too high on average, most of all on nitrides, SiC and diamond, and their differences were worse than predicting none (1.04 against 0.54 J/m²). The dipole is unchecked. Where two metals' barriers were calculated to differ by 0.65 eV or more, the measured difference was typically a third of that, so a ranking of metals is the calculation's, and may not hold in real contacts. The 25 electron barriers that were calculated at 0.6 eV or less, with 1.5 eV or more for holes, were 0.5 eV too low on average. About a fifth of the library was added after this comparison: most of its magnets, ordered alloys and semimetals, every crystal of over 24 atoms, and those with Pr, Nd or a noble gas. Eleven electron barriers with those metals, seven of them Cr's, were then 0.77 eV off, or 0.43 without Cr on BN, which was 2.2 eV too low. Three more were stopped unfinished.", "properties": {"electron barrier": {"bar": "missed, with an error in a change of substrate of 0.63 eV, against a bar of 0.40 and 1.31 for predicting no change", "least_change_taken_as_resolved": "0.65 eV"}, "hole barrier": {"bar": "missed, with an error in a change of substrate of 0.80 eV, against a bar of 0.40 and 1.71 for predicting no change", "least_change_taken_as_resolved": "0.8 eV"}}, "failed": {"a barrier's change between two metals on one substrate": "an error of 0.44 eV, against a bar of 0.40 and 0.38 for predicting no change", "work of separation": "an error in a change of 1.04 J/m², against a bar of 0.45 and 0.54 for predicting no change"}}, "known_limit": "Against measurements of liquid metals on crystals with a gap, this method's works of separation did worse than predicting no change. They are those of ideal, clean faces, and can be many times the measured ones, above all on diamond, SiC and nitrides.", "warnings": ["Nothing tests whether the two crystals would react, or whether this interface could be grown. Other faces, endings or oxygen contents can give very different values."], "caution": "Some of these results are doubtful; see the notes after them.", "substrate": {"formula": "HfSiO4", "space_group": "I4_1/amd", "lattice_lengths_A": [6.557, 6.557, 5.963], "face": "(110)", "cells_in_the_ending": 1, "outer_planes_before_relaxing": "O₂, HfSi at 0.9 Å, O₂ at 1.7 Å, O₂ at 2.3 Å", "hse06_gap_eV": 7.29, "spin_orbit_coupling_included": true, "bare_ionisation_energy_eV": 9.47, "bare_electron_affinity_eV": 2.18}, "film": {"formula": "ZrSi2", "space_group": "Cmcm", "lattice_lengths_A": [3.682, 14.811, 3.664], "face": "(001)", "cells_in_the_ending": 1, "outer_planes_before_relaxing": "ZrSi₂, ZrSi₂ at 1.8 Å", "bare_work_function_eV": 4.41}, "fit": "4 cells of ZrSi₂(001) on 4 of HfSiO₄(110), with [310] along [1-10], in 110.6 Å² and 276 atoms; the film is strained by +2.6% and −1.2% in the plane and −0.4% along its normal", "values": {"electron_barrier_eV": 1.93, "hole_barrier_eV": 5.36, "work_of_separation_J_per_m2": 0.92, "shortest_distance_across_A": 1.82, "interface_dipole_eV": 0.3}, "standard_errors": {}, "definitions": {"electron_barrier_eV": "The substrate's conduction edge less the Fermi level.", "hole_barrier_eV": "The Fermi level less the substrate's valence edge.", "work_of_separation_J_per_m2": "The energy to part the interface into two relaxed slabs, with the film still strained.", "shortest_distance_across_A": "The shortest distance between an atom of the substrate and one of the film.", "interface_dipole_eV": "How far joining raises the film's levels against the substrate's, from where a common vacuum level puts them."}, "search": ["the learned potential PET-MAD, with D3's dispersion, relaxed 32 placings, and has a work of separation of 1.22 J/m² for this one", "HfSiO₄ ends, before relaxing and in one cell of its face, in O₂, HfSi at 0.9 Å, O₂ at 1.7 Å, O₂ at 2.3 Å", "ZrSi₂ ends, before relaxing and in one cell of its face, in ZrSi₂, ZrSi₂ at 1.8 Å"], "other_endings": [], "bonding": "shortest distance across 1.82 Å (Si–O, the film's atom first); contacts within 1.17 times their covalent radii and 0.7 Å of both atoms' shortest: Si–O 3.6 per nm² at 1.82–1.88 Å, Zr–O 3.6 per nm² at 2.11–2.29 Å, Si–Hf 2.7 per nm² at 2.91–3.24 Å", "structure": {"cell_A": [[-7.8, 5.015, 0.0], [-6.45, -10.03, 0.0], [0.0, 0.0, 44.8]], "symbols": "O O Hf Si O O O O Hf Si O O O O Hf Si O O O O Hf Si O O O O Hf Si O O O O Hf Si O O O O Hf Si O O O O Hf Si O O O O Hf Si O O O O Hf Si O O O O Hf Si O O O O Hf Si O O O O Hf Si O O O O Hf Si O O O O Hf Si O O O O Hf Si O O O O Hf Si O O O O Hf Si O O O O Hf Si O O O O Hf Si O O O O Hf Si O O O O Hf Si O O O O Hf Si O O O O Hf Si O O O O Hf Si O O O O Hf Si O O O O Hf Si O O O O Hf Si O O O O Hf Si O O O O Hf Si O O O O Hf Si O O O O Hf Si O O Zr Si Si Zr Si Si Zr Si Si Zr Si Si Zr Si Si Zr Si Si Zr Si Si Zr Si Si Zr Si Si Zr Si Si Zr Si Si Zr Si Si Zr Si Si Zr Si Si Zr Si Si Zr Si Si Zr Si Si Zr Si Si Zr Si Si Zr Si Si Zr Si Si Zr Si Si Zr Si Si Zr Si Si Zr Si Si Zr Si Si Zr Si Si Zr Si Si", "substrate_atoms": 192, "positions_from_the_learned_potential_A": [[-4.57, -3.94, 6.92], [-9.66, -1.09, 6.9], [-5.98, -5.02, 7.96], [-4.37, -2.51, 7.7], [-5.72, -2.8, 8.65], [-8.54, -2.2, 8.67], [-7.42, -4.59, 9.35], [-6.84, -0.42, 9.36], [-7.13, -2.51, 10.17], [-3.23, -5.01, 10.2], [-8.87, -3.65, 11.06], [-5.38, -1.36, 11.05], [-8.13, -1.36, 11.65], [-6.12, -3.65, 11.65], [-4.37, -2.51, 12.51], [-5.98, -5.02, 12.51], [-9.57, -0.44, 13.37], [-4.68, -4.57, 13.37], [-5.82, -2.07, 13.97], [-8.43, -2.95, 13.97], [-3.22, -5.02, 14.83], [-7.12, -2.51, 14.83], [-7.26, -1.14, 15.69], [-6.99, -3.88, 15.69], [-4.23, -3.88, 16.29], [-10.02, -1.14, 16.29], [-5.98, -5.02, 17.15], [-4.37, -2.51, 17.15], [-5.67, -2.95, 18.01], [-8.58, -2.07, 18.01], [-7.43, -4.57, 18.61], [-6.82, -0.44, 18.61], [-7.12, -2.51, 19.47], [-3.22, -5.02, 19.47], [-8.86, -3.66, 20.34], [-5.38, -1.35, 20.37], [-8.11, -1.37, 20.96], [-6.14, -3.63, 21.01], [-4.38, -2.51, 21.8], [-6.02, -5.01, 21.85], [-9.53, -0.45, 22.68], [-4.72, -4.56, 22.71], [-5.79, -2.09, 23.42], [-8.44, -2.95, 23.35], [-8.8, -5.0, 24.17], [-7.15, -2.49, 24.24], [-7.28, -1.08, 25.07], [-7.09, -3.89, 25.12], [-6.86, 1.08, 6.92], [-4.15, -1.09, 6.9], [-8.27, -0.0, 7.96], [-6.66, 2.51, 7.7], [-8.0, 2.21, 8.65], [-3.03, -2.2, 8.67], [-9.71, 0.43, 9.35], [-1.33, -0.42, 9.36], [-1.61, -2.51, 10.17], [-5.51, 0.0, 10.2], [-3.36, -3.65, 11.06], [-7.66, 3.65, 11.05], [-2.62, -1.36, 11.65], [-8.4, 1.36, 11.65], [-6.66, 2.51, 12.51], [-8.27, -0.0, 12.51], [-4.06, -0.44, 13.37], [-6.96, 0.44, 13.37], [-8.11, 2.95, 13.97], [-2.92, -2.95, 13.97], [-5.51, -0.0, 14.83], [-1.61, -2.51, 14.83], [-1.75, -1.14, 15.69], [-9.27, 1.14, 15.69], [-6.52, 1.14, 16.29], [-4.51, -1.14, 16.29], [-8.27, -0.0, 17.15], [-6.66, 2.51, 17.15], [-7.96, 2.07, 18.01], [-3.06, -2.07, 18.01], [-9.72, 0.44, 18.61], [-1.3, -0.44, 18.61], [-1.61, -2.51, 19.47], [-5.51, -0.0, 19.47], [-3.37, -3.66, 20.37], [-7.68, 3.65, 20.34], [-2.63, -1.37, 20.99], [-8.41, 1.37, 20.96], [-6.67, 2.52, 21.76], [-8.26, -0.0, 21.8], [-4.05, -0.44, 22.72], [-6.98, 0.43, 22.7], [-8.1, 2.93, 23.32], [-2.96, -2.95, 23.34], [-11.02, -0.03, 24.02], [-9.42, 2.5, 24.17], [-1.78, -1.06, 24.93], [-9.26, 1.08, 24.99], [-7.79, -8.95, 6.92], [-6.44, 3.93, 6.9], [-2.76, -0.0, 7.96], [-7.59, -7.52, 7.7], [-8.94, -7.82, 8.65], [-5.32, 2.81, 8.67], [-4.19, 0.43, 9.35], [-10.06, -5.44, 9.36], [-10.35, -7.52, 10.17], [-6.45, -10.03, 10.2], [-5.64, 1.36, 11.06], [-8.6, -6.38, 11.05], [-11.36, -6.38, 11.65], [-2.89, 1.36, 11.65], [-7.59, -7.52, 12.51], [-2.76, -0.0, 12.51], [-12.8, -5.46, 13.37], [-1.45, 0.44, 13.37], [-9.05, -7.08, 13.97], [-5.2, 2.07, 13.97], [-0.0, -0.0, 14.83], [-10.35, -7.52, 14.83], [-10.49, -6.15, 15.69], [-3.76, 1.14, 15.69], [-7.45, -8.89, 16.29], [-6.8, 3.88, 16.29], [-2.76, 0.0, 17.15], [-7.59, -7.52, 17.15], [-8.9, -7.96, 18.01], [-5.35, 2.95, 18.01], [-4.21, 0.44, 18.61], [-10.04, -5.46, 18.61], [-3.9, 2.51, 19.47], [-0.0, -0.0, 19.47], [-5.66, 1.35, 20.35], [-8.6, -6.36, 20.37], [-11.34, -6.39, 20.94], [-2.9, 1.37, 20.99], [-7.61, -7.52, 21.81], [-2.76, 0.0, 21.83], [-12.81, -5.47, 22.6], [-1.46, 0.46, 22.7], [-9.05, -7.07, 23.36], [-5.26, 2.13, 23.26], [-5.53, 0.03, 24.06], [-10.43, -7.43, 24.15], [-10.48, -6.06, 25.03], [-3.98, 1.22, 25.01], [-10.08, -3.94, 6.92], [-7.37, -6.1, 6.9], [-11.49, -5.02, 7.96], [-9.88, -2.51, 7.7], [-11.23, -2.8, 8.65], [-6.26, -7.22, 8.67], [-12.93, -4.59, 9.35], [-4.55, -5.44, 9.36], [-4.84, -7.52, 10.17], [-8.74, -5.01, 10.2], [-6.58, -8.67, 11.06], [-10.89, -1.36, 11.05], [-5.84, -6.38, 11.65], [-11.63, -3.65, 11.65], [-9.88, -2.51, 12.51], [-11.49, -5.02, 12.51], [-7.28, -5.46, 13.37], [-10.19, -4.57, 13.37], [-11.33, -2.07, 13.97], [-6.14, -7.96, 13.97], [-8.74, -5.02, 14.83], [-4.84, -7.52, 14.83], [-4.98, -6.15, 15.69], [-12.5, -3.88, 15.69], [-9.74, -3.88, 16.29], [-7.73, -6.15, 16.29], [-11.49, -5.02, 17.15], [-9.88, -2.51, 17.15], [-11.18, -2.95, 18.01], [-6.29, -7.08, 18.01], [-12.95, -4.57, 18.61], [-4.53, -5.46, 18.61], [-12.64, -2.51, 19.47], [-8.74, -5.02, 19.47], [-6.58, -8.67, 20.36], [-10.88, -1.36, 20.35], [-5.87, -6.37, 21.0], [-11.6, -3.66, 20.93], [-9.85, -2.52, 21.75], [-11.48, -5.02, 21.78], [-7.3, -5.44, 22.76], [-10.18, -4.59, 22.67], [-11.29, -2.09, 23.16], [-6.15, -7.97, 23.3], [-7.78, 5.0, 24.07], [-12.54, -2.61, 24.05], [-4.77, -6.24, 24.91], [-12.35, -4.06, 24.74], [-4.53, -2.53, 37.66], [-9.81, -2.98, 37.9], [-6.41, -4.59, 37.58], [-8.65, -4.78, 35.99], [-3.61, -4.35, 35.91], [-6.69, -2.72, 35.96], [-4.57, -2.54, 34.08], [-9.53, -2.96, 34.11], [-6.52, -4.6, 34.06], [-8.63, -4.78, 32.28], [-3.64, -4.35, 32.28], [-6.69, -2.72, 32.28], [-4.58, -2.54, 30.5], [-9.56, -2.95, 30.42], [-6.54, -4.58, 30.45], [-8.66, -4.75, 28.58], [-3.63, -4.32, 28.77], [-6.72, -2.67, 28.58], [-4.42, -2.52, 27.03], [-9.79, -2.98, 26.61], [-6.49, -4.35, 26.75], [-4.87, 1.23, 37.66], [-10.14, 0.78, 37.9], [-6.75, -0.83, 37.58], [-8.99, -1.02, 35.99], [-3.95, -0.59, 35.91], [-7.02, 1.04, 35.96], [-4.91, 1.22, 34.08], [-9.87, 0.8, 34.11], [-6.85, -0.84, 34.06], [-8.97, -1.02, 32.28], [-3.98, -0.59, 32.28], [-7.03, 1.05, 32.28], [-4.89, 1.24, 30.46], [-9.83, 0.78, 30.47], [-6.87, -0.81, 30.43], [-9.0, -0.99, 28.54], [-3.85, -0.63, 28.75], [-6.99, 1.07, 28.56], [-4.71, 1.08, 27.0], [-10.06, 0.8, 26.61], [-6.63, -0.8, 26.76], [-11.65, -5.04, 37.66], [-2.68, -0.48, 37.9], [-7.08, 2.93, 37.58], [-1.53, -2.27, 35.99], [-10.74, -6.86, 35.91], [-13.81, -5.22, 35.96], [-11.69, -5.04, 34.08], [-2.4, -0.45, 34.11], [-7.19, 2.92, 34.06], [-1.5, -2.27, 32.28], [-10.76, -6.86, 32.28], [-13.82, -5.22, 32.28], [-11.68, -5.04, 30.44], [-2.34, -0.49, 30.5], [-7.16, 2.91, 30.47], [-9.28, 2.68, 28.62], [-10.61, -6.81, 28.51], [-13.74, -5.28, 28.61], [-11.7, -5.02, 26.64], [-2.41, -0.67, 26.62], [-7.07, 2.98, 26.87], [-4.19, -6.29, 37.66], [-9.47, -6.75, 37.9], [-6.07, -8.36, 37.58], [-8.31, -8.54, 35.99], [-11.07, -3.09, 35.91], [-6.35, -6.48, 35.96], [-4.23, -6.3, 34.08], [-9.19, -6.72, 34.11], [-6.18, -8.36, 34.06], [-8.29, -8.54, 32.28], [-11.1, -3.1, 32.28], [-6.35, -6.48, 32.28], [-4.21, -6.31, 30.48], [-9.23, -6.7, 30.44], [-6.18, -8.38, 30.45], [-8.34, -8.58, 28.7], [-11.11, -3.1, 28.55], [-6.37, -6.46, 28.88], [-4.29, -6.12, 26.97], [-7.34, -6.64, 26.72], [-6.73, -9.01, 26.63]], "relaxed_positions_A": [[-4.57, -3.94, 6.92], [-9.66, -1.09, 6.9], [-5.98, -5.02, 7.96], [-4.37, -2.51, 7.7], [-5.72, -2.8, 8.65], [-8.54, -2.2, 8.67], [-7.42, -4.59, 9.35], [-6.84, -0.42, 9.36], [-7.13, -2.51, 10.17], [-3.23, -5.01, 10.2], [-8.87, -3.65, 11.06], [-5.38, -1.36, 11.05], [-8.13, -1.36, 11.65], [-6.12, -3.65, 11.65], [-4.37, -2.51, 12.51], [-5.98, -5.02, 12.51], [-9.57, -0.44, 13.37], [-4.68, -4.57, 13.37], [-5.82, -2.07, 13.97], [-8.43, -2.95, 13.97], [-3.22, -5.02, 14.83], [-7.12, -2.51, 14.83], [-7.26, -1.14, 15.69], [-6.99, -3.88, 15.69], [-4.23, -3.88, 16.29], [-10.02, -1.14, 16.29], [-5.98, -5.02, 17.15], [-4.37, -2.51, 17.15], [-5.67, -2.95, 18.01], [-8.58, -2.07, 18.01], [-7.43, -4.57, 18.61], [-6.82, -0.44, 18.61], [-7.12, -2.51, 19.47], [-3.22, -5.02, 19.47], [-8.86, -3.64, 20.3], [-5.37, -1.36, 20.34], [-8.1, -1.36, 20.93], [-6.15, -3.63, 20.98], [-4.37, -2.5, 21.81], [-6.02, -5.0, 21.84], [-9.54, -0.45, 22.64], [-4.71, -4.53, 22.69], [-5.8, -2.07, 23.36], [-8.42, -2.94, 23.28], [-8.8, -5.02, 24.2], [-7.16, -2.48, 24.18], [-7.29, -1.08, 25.01], [-7.07, -3.87, 25.05], [-6.86, 1.08, 6.92], [-4.15, -1.09, 6.9], [-8.27, -0.0, 7.96], [-6.66, 2.51, 7.7], [-8.0, 2.21, 8.65], [-3.03, -2.2, 8.67], [-9.71, 0.43, 9.35], [-1.33, -0.42, 9.36], [-1.61, -2.51, 10.17], [-5.51, 0.0, 10.2], [-3.36, -3.65, 11.06], [-7.66, 3.65, 11.05], [-2.62, -1.36, 11.65], [-8.4, 1.36, 11.65], [-6.66, 2.51, 12.51], [-8.27, 0.0, 12.51], [-4.06, -0.44, 13.37], [-6.96, 0.44, 13.37], [-8.11, 2.95, 13.97], [-2.92, -2.95, 13.97], [-5.51, 0.0, 14.83], [-1.61, -2.51, 14.83], [-1.75, -1.14, 15.69], [-9.27, 1.14, 15.69], [-6.52, 1.14, 16.29], [-4.51, -1.14, 16.29], [-8.27, 0.0, 17.15], [-6.66, 2.51, 17.15], [-7.96, 2.07, 18.01], [-3.06, -2.07, 18.01], [-9.72, 0.44, 18.61], [-1.3, -0.44, 18.61], [-1.61, -2.51, 19.47], [-5.51, 0.0, 19.47], [-3.37, -3.65, 20.34], [-7.67, 3.64, 20.3], [-2.61, -1.37, 20.97], [-8.42, 1.37, 20.92], [-6.69, 2.53, 21.77], [-8.26, 0.01, 21.78], [-4.05, -0.44, 22.68], [-6.98, 0.46, 22.66], [-8.13, 2.95, 23.28], [-2.96, -2.91, 23.35], [-11.01, -0.02, 24.01], [-9.42, 2.54, 24.2], [-1.72, -1.02, 24.97], [-9.28, 1.08, 24.95], [-7.79, -8.95, 6.92], [-6.44, 3.93, 6.9], [-2.76, -0.0, 7.96], [-7.59, -7.52, 7.7], [-8.94, -7.82, 8.65], [-5.32, 2.81, 8.67], [-4.19, 0.43, 9.35], [-10.06, -5.44, 9.36], [-10.35, -7.52, 10.17], [-6.45, -10.03, 10.2], [-5.64, 1.36, 11.06], [-8.6, -6.38, 11.05], [-11.36, -6.38, 11.65], [-2.89, 1.36, 11.65], [-7.59, -7.52, 12.51], [-2.76, 0.0, 12.51], [-12.8, -5.46, 13.37], [-1.45, 0.44, 13.37], [-9.05, -7.08, 13.97], [-5.2, 2.07, 13.97], [0.0, 0.0, 14.83], [-10.35, -7.52, 14.83], [-10.49, -6.15, 15.69], [-3.76, 1.14, 15.69], [-7.45, -8.89, 16.29], [-6.8, 3.88, 16.29], [-2.76, 0.0, 17.15], [-7.59, -7.52, 17.15], [-8.9, -7.96, 18.01], [-5.35, 2.95, 18.01], [-4.21, 0.44, 18.61], [-10.04, -5.46, 18.61], [-3.9, 2.51, 19.47], [0.0, 0.0, 19.47], [-5.66, 1.36, 20.32], [-8.59, -6.38, 20.34], [-11.34, -6.39, 20.9], [-2.9, 1.37, 20.95], [-7.6, -7.51, 21.83], [-2.74, 0.01, 21.82], [-12.83, -5.48, 22.55], [-1.45, 0.47, 22.68], [-9.07, -7.07, 23.29], [-5.26, 2.14, 23.22], [-5.54, 0.04, 24.05], [-10.43, -7.43, 24.12], [-10.49, -6.06, 24.98], [-3.96, 1.22, 24.95], [-10.08, -3.94, 6.92], [-7.37, -6.1, 6.9], [-11.49, -5.02, 7.96], [-9.88, -2.51, 7.7], [-11.23, -2.8, 8.65], [-6.26, -7.22, 8.67], [-12.93, -4.59, 9.35], [-4.55, -5.44, 9.36], [-4.84, -7.52, 10.17], [-8.74, -5.01, 10.2], [-6.58, -8.67, 11.06], [-10.89, -1.36, 11.05], [-5.84, -6.38, 11.65], [-11.63, -3.65, 11.65], [-9.88, -2.51, 12.51], [-11.49, -5.02, 12.51], [-7.28, -5.46, 13.37], [-10.19, -4.57, 13.37], [-11.33, -2.07, 13.97], [-6.14, -7.96, 13.97], [-8.74, -5.02, 14.83], [-4.84, -7.52, 14.83], [-4.98, -6.15, 15.69], [-12.5, -3.88, 15.69], [-9.74, -3.88, 16.29], [-7.73, -6.15, 16.29], [-11.49, -5.02, 17.15], [-9.88, -2.51, 17.15], [-11.18, -2.95, 18.01], [-6.29, -7.08, 18.01], [-12.95, -4.57, 18.61], [-4.53, -5.46, 18.61], [-12.64, -2.51, 19.47], [-8.74, -5.02, 19.47], [-6.59, -8.66, 20.33], [-10.87, -1.37, 20.31], [-5.84, -6.37, 20.97], [-11.61, -3.66, 20.9], [-9.83, -2.53, 21.75], [-11.47, -5.03, 21.77], [-7.3, -5.45, 22.72], [-10.16, -4.59, 22.62], [-11.29, -2.07, 23.1], [-6.14, -7.97, 23.27], [-7.74, 5.02, 24.09], [-12.52, -2.62, 24.01], [-4.76, -6.24, 24.85], [-12.26, -4.1, 24.61], [-4.58, -2.61, 37.63], [-9.85, -3.06, 37.86], [-6.45, -4.67, 37.54], [-8.7, -4.86, 35.95], [-3.66, -4.42, 35.88], [-6.73, -2.79, 35.92], [-4.62, -2.61, 34.05], [-9.57, -3.04, 34.08], [-6.56, -4.68, 34.03], [-8.67, -4.86, 32.25], [-3.69, -4.43, 32.25], [-6.74, -2.79, 32.25], [-4.61, -2.62, 30.45], [-9.59, -3.03, 30.4], [-6.57, -4.64, 30.4], [-8.69, -4.82, 28.54], [-3.65, -4.42, 28.67], [-6.76, -2.74, 28.53], [-4.46, -2.56, 26.99], [-9.78, -3.02, 26.56], [-6.51, -4.37, 26.71], [-4.91, 1.15, 37.63], [-10.19, 0.7, 37.86], [-6.79, -0.91, 37.54], [-9.03, -1.1, 35.95], [-3.99, -0.66, 35.88], [-7.07, 0.97, 35.92], [-4.95, 1.15, 34.05], [-9.91, 0.72, 34.08], [-6.9, -0.92, 34.03], [-9.01, -1.09, 32.25], [-4.02, -0.67, 32.25], [-7.07, 0.97, 32.25], [-4.91, 1.19, 30.43], [-9.89, 0.71, 30.42], [-6.89, -0.88, 30.38], [-9.03, -1.07, 28.49], [-3.93, -0.7, 28.71], [-7.02, 0.99, 28.53], [-4.75, 1.01, 26.93], [-10.07, 0.74, 26.61], [-6.76, -0.83, 26.77], [-11.7, -5.12, 37.63], [-2.73, -0.55, 37.86], [-7.13, 2.85, 37.54], [-1.57, -2.35, 35.95], [-10.78, -6.93, 35.88], [-13.86, -5.3, 35.92], [-11.74, -5.12, 34.05], [-2.45, -0.53, 34.08], [-7.24, 2.84, 34.03], [-1.55, -2.35, 32.25], [-10.81, -6.94, 32.25], [-13.86, -5.3, 32.25], [-11.71, -5.11, 30.4], [-2.4, -0.55, 30.45], [-7.19, 2.85, 30.4], [-9.33, 2.62, 28.55], [-10.68, -6.88, 28.46], [-13.82, -5.33, 28.55], [-11.74, -5.04, 26.6], [-2.53, -0.66, 26.63], [-7.05, 2.89, 26.8], [-4.24, -6.37, 37.63], [-9.52, -6.82, 37.86], [-6.12, -8.43, 37.54], [-8.36, -8.62, 35.95], [-11.12, -3.17, 35.88], [-6.39, -6.56, 35.92], [-4.28, -6.37, 34.05], [-9.24, -6.8, 34.08], [-6.22, -8.44, 34.03], [-8.34, -8.62, 32.25], [-11.15, -3.17, 32.25], [-6.4, -6.55, 32.25], [-4.25, -6.39, 30.43], [-9.27, -6.79, 30.38], [-6.23, -8.48, 30.39], [-8.36, -8.67, 28.57], [-11.09, -3.18, 28.52], [-6.44, -6.56, 28.82], [-4.38, -6.28, 26.93], [-7.46, -6.56, 26.57], [-6.37, -8.7, 26.68]], "largest_force_eV_per_A": 0.069}, "notes_on_the_results": {"warnings": ["The interface has rearranged, moving an atom of Si in ZrSi₂ by 1.8 Å. The work includes that, and another search could end elsewhere."]}, "run_times": ["structure search with the learned potential PET-MAD and D3 (276 atoms): 993 s on 16 vCPUs (AMD EPYC).", "r²SCAN+rVV10 potentials and edges of a bulk crystal in our DFT code (12 atoms): 7 s on 16 vCPUs (AMD EPYC).", "HSE06 band edges of a bulk crystal in our DFT code (12 atoms): 29 s on 16 vCPUs (Intel Xeon).", "r²SCAN+rVV10 relaxation of a slab in our DFT code, 3 runs (84 to 276 atoms): 40 to 1,258 s each on 16 vCPUs (AMD EPYC).", "r²SCAN+rVV10 single point of a slab in our DFT code (276 atoms): 608 s on 60 vCPUs (AMD EPYC).", "r²SCAN+rVV10 single point of a slab in our DFT code, 2 runs (84 to 192 atoms): 71 to 208 s each on 16 vCPUs (AMD EPYC)."]}